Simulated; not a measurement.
{"film": "amorphous Ga₂O₃", "defect": "one added Cl", "series": "Added Cl atoms in amorphous Ga₂O₃, from site to site", "method": "Plane-wave PAW DFT in our DFT code, at the one k-point (¼, ¼, ¼) and at the film's own fixed lattice. r²SCAN found the structures, with the middle of a smooth cutoff at 330 eV in the searches and then at 540 eV. HSE06, DD-PBE0 and HISS are single points at those structures, at 510 eV. DD-PBE0 has 1/ε∞ = 0.307 of exact exchange, by the film's calculated ε∞, and HISS is a double range-separated hybrid. An even number of electrons was relaxed without spin, and then tested for a lower magnetic state in r²SCAN, but not in the hybrids. \"HSE06, relaxed\" is no single point, but has each structure converged again in HSE06. At each charge DFT relaxed starting structures about the site. Where a first round of those gave a form of the wanted sort, with an even number of electrons, a learned potential proposed more. The lowest form of that sort was taken, which needn't be the lowest in the cell. Where hops were searched, it then settled, step by step, into any lower minimum that it reaches with its charge kept, either over less than 0.2 eV or, if that minimum is no hop away, by a way no higher than its lowest hop. The film wasn't annealed about it. Only the ion Cl⁻ was searched, between the film's atoms or in the place of an O that it pushes out. The first starts lay within about 3.5 Å of the chosen O, and were followed wherever they relaxed to. A hop moves the defect by over 1.5 Å, or changes which anions are bonded to each other. It keeps its charge all the way, and in r²SCAN has a barrier back of at least 0.15 eV. Ways on which the charge leaves for a band weren't aimed at, and don't count. A move of under 2.5 Å counts only if the ion both loses a metal and gains one. Changing places with an O was hardly searched. A hop may only cross the void that it's in, and leaving that can take several times as much, so the lowest doesn't show how mobile it is. A hop's barrier is r²SCAN's highest saddle over the start, with no zero-point energy or correction for images. Where it has several, those within 0.1 eV of that one were tested too, and some lower ones, as where its prefactor is large. Its rate adds the waiting time over any of them that lengthens the wait by a quarter or more in some method. An untested one may still be the slowest. A rate is along that one way, and counts no time in any minimum but the start. A hop's end may fall further. A single hop may be undone, so these aren't the activation energies of diffusion. Climbing-image nudged elastic bands (NEBs) ran towards the likeliest neighbouring minima. A saddle was sought at each hump, and any that converged was relaxed down both sides, until saddles, or NEBs with no hump, joined the two ends, or a few rounds had run. The lowest hops found are given, with each sort of end in turn. Rates are from harmonic transition-state theory with quantum modes and no thermal expansion, times Skodje and Truhlar's tunnelling factor for a parabolic barrier. A prefactor is one saddle's rate divided by exp(−barrier/kT), so it includes the zero-point energy, which the barrier leaves out. Every method's rate has r²SCAN's prefactor, in which any other mode within 15 cm⁻¹ of zero counts as 15. The modes are the whole cell's, at the lower cutoff. Structures and charges are r²SCAN's. A way that was still unjoined after a few rounds of NEBs was dropped, unless those put it under every joined hop, in which case more were run. In, Ga and Zn count as bonded to O, F or N within 2.65, 2.35 and 2.5 Å, and to Cl within 0.35 more. Two anions are bonded within 2.1 Å, or 2.3 with Cl. A metal's count of O leaves out an added O₂. Its bond to O is broken or made if it passes that length by 0.15 Å on both sides.", "film's_making": "The film is modelled by 8 cubic, periodic and stoichiometric cells of 180 atoms, with no surface and no hydrogen of their own. A learned potential cooled each from a melt, at 10 K/ps from 1,900 to 700 K, at no pressure. r²SCAN relaxed the cells to zero pressure, though a cube keeps a shear stress of about 1 GPa, and aged them: it put a vacancy (neutral, and +2) or a proton at each O, or a hydride beside each metal atom, relaxed, undid that and relaxed again, and kept any form that was over 0.04 eV lower with no O–O or metal–metal bond. A wider search can still find lower ones. A sputtered or ALD film isn't made so, and its structure may differ.", "known_errors": "At 14 sites of seven such defects in two compositions, r²SCAN's search was repeated with about twice the starts and paths. Two, of F and Cl in an O's place, found lower starts and hadn't ended. Of the others' 14 lowest barriers, eight stayed within 0.05 eV, and six fell, by 3 to 23%, so a lower hop is often missed. Converged again in cells four times as large, in r²SCAN at the lower cutoff, 13 barriers moved by 0.06 eV (root mean square; 4% of their mean), and one of them by about 20%. Another, which moves 26 atoms, didn't converge there. At the same structures, 94 r²SCAN barriers, none of them O₂'s, differed in VASP by 0.05 eV (root mean square; 4% of their mean), and the oxide ion's by 9%. Against the RPA at the same structures, 131 barriers of F, Cl, N₂ and the oxide ion differed by 8% in r²SCAN, 4% in HSE06, 5% in DD-PBE0 and 14% in HISS (root mean squares, over their mean of 1.3 eV). These defects' prefactors weren't tested, and nor was the harmonic approximation.", "lab_check": "We know of no measured barrier or rate that is surely this defect's, so these values are unchecked.", "cell": {"atoms": "Ga72 O108", "side_Å": 12.91, "film's_density_g/cm³": 5.26}, "site": "cell 6, site 126, an O that was chosen at random, apart from its cell's others", "charges": [{"charge": "−1", "start": {"it_is": "a chloride ion", "its_anions": [{"atom": "Cl", "its_metals_(and_how_many_O_each_has)": "Ga at 2.34 Å (4 O), Ga at 2.59 Å (5 O)", "Bader_charge_e": -0.68}]}, "search": "21 relaxations at neighbouring places, 37 NEBs and 10 saddles, some of which may be the same", "hops": [{"hop": "Cl moves to another place", "its_move_Å": 3.85, "its_metals": {"kept": "none", "lost": "Ga2", "gained": "Ga3"}, "saddles_on_the_way": 2, "film's_change": {"furthest_move": "Cl by 3.85 Å", "move_over_0.5_Å": "1 Cl, 13 O and 6 Ga", "bonds_broken": "8 Ga–O", "bonds_made": "10 Ga–O"}, "saddle": {"its_unstable_mode_moves_most": "Cl", "its_anions": [{"atom": "Cl", "its_metals_(and_how_many_O_each_has)": "Ga at 2.35 Å (4 O), Ga at 2.65 Å (4 O)", "Bader_charge_e": -0.67}], "atoms_within_3.5_Å_of_the_moving_Cl_xyz": "Cl 0.00 0.00 0.00; Ga -1.33 -1.56 -1.15; O -2.52 -0.66 0.11; Ga -1.71 -0.94 1.79; Ga 1.19 2.13 1.19; O 2.26 0.56 1.42; O 2.00 -0.78 -1.77; O 1.78 2.15 -0.50; Ga 2.82 -0.04 -0.28; O 0.07 -2.84 -1.02; Ga -2.85 1.11 -0.36; O -0.41 2.33 2.19; O -1.01 -2.67 1.64; O -0.82 -0.23 3.20; O -1.11 -1.09 -2.96; O -1.90 2.76 -0.16", "imaginary_wavenumber_cm⁻¹": 64}, "end": {"it_is": "a chloride ion", "its_anions": [{"atom": "Cl", "its_metals_(and_how_many_O_each_has)": "Ga at 2.48 Å (4 O), Ga at 2.53 Å (4 O), Ga at 2.63 Å (4 O)", "Bader_charge_e": -0.69}]}, "end_over_the_start_eV": {"r²SCAN": 1.58, "HSE06": 1.71, "DD-PBE0": 1.82, "HISS": 2.09, "HSE06, relaxed": 1.71}, "barrier_eV": {"r²SCAN": 2.02, "HSE06": 2.12, "DD-PBE0": 2.21, "HISS": 2.47, "HSE06, relaxed": 2.12}, "barrier's_range_across_methods": {"eV": 0.44, "percent_of_their_mean": 20}, "zero-point_change_eV": -0.08, "rates": {"100 °C": {"prefactor_THz": 140.0, "log10_of_the_rate_per_second": {"r²SCAN": -13.2, "HSE06": -14.5, "DD-PBE0": -15.7, "HISS": -19.2, "HSE06, relaxed": -14.5}, "range_in_decades": 6.0}, "250 °C": {"prefactor_THz": 100.0, "log10_of_the_rate_per_second": {"r²SCAN": -5.5, "HSE06": -6.4, "DD-PBE0": -7.3, "HISS": -9.8, "HSE06, relaxed": -6.4}, "range_in_decades": 4.3}, "400 °C": {"prefactor_THz": 90.0, "log10_of_the_rate_per_second": {"r²SCAN": -1.2, "HSE06": -1.9, "DD-PBE0": -2.6, "HISS": -4.5, "HSE06, relaxed": -1.9}, "range_in_decades": 3.3}}, "notes": ["Much of the cell rearranges on the way, so its barrier and prefactor may depend strongly on the cell's size."]}, {"hop": "Cl moves to another place", "its_move_Å": 1.68, "its_metals": {"kept": "none", "lost": "Ga2", "gained": "Ga2"}, "saddles_on_the_way": 2, "film's_change": {"furthest_move": "O by 2.69 Å", "move_over_0.5_Å": "4 O, 1 Cl and 1 Ga", "bonds_broken": "3 Ga–O", "bonds_made": "3 Ga–O"}, "saddle": {"its_unstable_mode_moves_most": "Cl", "its_anions": [{"atom": "Cl", "its_metals_(and_how_many_O_each_has)": "Ga at 2.44 Å (5 O)", "Bader_charge_e": -0.69}], "atoms_within_3.5_Å_of_the_moving_Cl_xyz": "Cl 0.00 0.00 0.00; Ga 0.97 0.98 2.01; Ga 2.14 -1.56 0.72; O -2.71 0.28 -0.81; O 2.46 1.22 0.84; O -1.70 -2.01 1.21; Ga -0.16 1.81 -2.33; O 1.58 1.09 -2.27; O 0.96 -2.81 -0.04; O 1.61 -0.84 2.37; O -0.25 2.62 1.56; Ga 2.18 2.07 -0.71; O 0.56 3.03 -1.09; Ga -0.97 -3.13 -0.15; Ga -3.10 -0.94 0.58; O -0.85 0.01 -3.19; O -1.05 -2.49 -1.92; O -0.65 0.77 3.28; Ga -2.63 2.21 -0.65", "imaginary_wavenumber_cm⁻¹": 79}, "end": {"it_is": "a chloride ion", "its_anions": [{"atom": "Cl", "its_metals_(and_how_many_O_each_has)": "Ga at 2.26 Å (4 O), Ga at 2.58 Å (4 O)", "Bader_charge_e": -0.66}]}, "end_over_the_start_eV": {"r²SCAN": 1.29, "HSE06": 1.25, "DD-PBE0": 1.27, "HISS": 1.29, "HSE06, relaxed": 1.26}, "barrier_eV": {"r²SCAN": 2.35, "HSE06": 2.4, "DD-PBE0": 2.47, "HISS": 2.56, "HSE06, relaxed": 2.4}, "barrier's_range_across_methods": {"eV": 0.22, "percent_of_their_mean": 9}, "zero-point_change_eV": -0.03, "other_saddles_that_slow_it": [{"over_r²SCAN's_highest_eV": {"r²SCAN": -0.08, "HSE06": -0.1, "DD-PBE0": -0.11, "HISS": -0.13}, "imaginary_wavenumber_cm⁻¹": 91, "zero-point_change_eV": 0.0, "prefactor_THz": {"100 °C": 5.0, "250 °C": 5.4, "400 °C": 5.6}}], "rates": {"100 °C": {"prefactor_THz": 89.0, "log10_of_the_rate_per_second": {"r²SCAN": -18.1, "HSE06": -18.8, "DD-PBE0": -19.6, "HISS": -20.8, "HSE06, relaxed": -18.7}, "range_in_decades": 2.6}, "250 °C": {"prefactor_THz": 87.0, "log10_of_the_rate_per_second": {"r²SCAN": -9.2, "HSE06": -9.6, "DD-PBE0": -10.3, "HISS": -11.0, "HSE06, relaxed": -9.6}, "range_in_decades": 1.8}, "400 °C": {"prefactor_THz": 86.0, "log10_of_the_rate_per_second": {"r²SCAN": -4.3, "HSE06": -4.6, "DD-PBE0": -5.1, "HISS": -5.7, "HSE06, relaxed": -4.6}, "range_in_decades": 1.3}}, "notes": ["Its rates count the other saddle given too, while the barrier and the prefactor beside them are those of r²SCAN's highest alone. A height over it is from single points at both saddles, as the search left them, with spin tested only at a narrow gap. Relaxed HSE06 takes HSE06's."]}], "barriers_of_the_other_hops_that_were_found,_in_r²SCAN_at_the_lower_cutoff_eV": [2.55, 2.85], "notes": ["r²SCAN's search also met a minimum 0.70 eV under the start, with the defect 5.0 Å away and 8 of the atoms moved by over 0.5 Å."]}], "note_on_the_runs": "A run of rough relaxations has up to four, with the time of all and the steps of the longest.", "run_times": ["rough r²SCAN relaxations of a search, in our DFT code, 6 runs (181 atoms): 155 to 972 s each on 4 vCPUs (AMD EPYC, Intel Xeon).", "rough r²SCAN bands, with their saddles and descents, in our DFT code, 37 runs (181 atoms): 135 to 4,806 s each on 4 vCPUs (AMD EPYC, Intel Xeon).", "r²SCAN saddle search and single point, in our DFT code, 2 runs (181 atoms): 277 to 467 s each on 8 vCPUs (AMD EPYC, Intel Xeon).", "single points in HSE06, DD-PBE0, HISS, with the search for lower states, in our DFT code, 4 runs (181 atoms): 43 to 49 s each on one H100.", "HSE06 saddle search and single point, in our DFT code, 2 runs (181 atoms): 29 to 33 s each on one H100.", "r²SCAN relaxation and single point, in our DFT code, 2 runs (181 atoms): 203 to 446 s each on 8 vCPUs (AMD EPYC, Intel Xeon).", "HSE06 relaxation and single point, in our DFT code, 2 runs (181 atoms): 22 to 30 s each on one H100.", "the whole cell's rough r²SCAN force constants, by finite differences, in our DFT code, 4 runs (181 atoms): 184 to 225 s each on one H100.", "single points in r²SCAN, HSE06, DD-PBE0, HISS, with the search for lower states, in our DFT code, 2 runs (181 atoms): 44 to 53 s each on one H100."]}